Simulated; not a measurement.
{"series": "Adsorption of compounds of Ru on hydroxylated monoclinic ZrO₂(-111), with 4.5 bridging OH per nm², beyond DFT", "what_changes": "the ligands", "about": "These values are gathered from the members' own records, and the series may have further members that aren't given here. A pair of members is compared in the methods that have both. The methods disagree on it if two put it in opposite orders, each by more than any stated margin, and it's otherwise too close to tell if one is within that margin. Signs are counted likewise. A percentage is null where the mean size is within the margin. Agreement between methods doesn't show that they're right.", "quantities": [{"quantity": "adsorption energy, in eV", "methods_and_checks": ["Plane-wave PAW DFT, with one adsorbate in a periodic slab's cell. A learned potential proposed the poses, r²SCAN+rVV10 relaxed the best, and the other functionals took its lowest structure, which they relaxed again on metals and left as it was elsewhere, so another form may be lower in them. Each value is for the lowest structure found in which the adsorbate stays whole, counted from the clean slab and the free adsorbate, and is negative for binding. A member that reacted in every start, or in effect in its lowest structure, is missing. Reactions weren't searched for and no barrier was calculated, so a member with no remark on a lower product may be only metastable too. Members can also differ in their cell, as each one's coverage shows, and unlike surfaces in their slab's thickness and in how fully they're ended. The methods beyond DFT are single points on r²SCAN+rVV10's structures. The RPA takes the whole slab and PBEsol's orbitals, and rSE adds renormalised single excitations. A CCSD(T)-corrected value is RPA+rSE's on the slab, or failing that r²SCAN+rVV10's, plus CCSD(T)'s difference from it on a capped cluster."], "members": [{"member": "RuO4", "note": "0.8 per nm²; O bonded to the surface's Zr at 2.18 Å, hydrogen-bonded, with 1 Zr–O bond of the slab opened; in r²SCAN+rVV10 its class is unchecked against measurements; in RPA+rSE its class is unchecked against measurements", "RPA+rSE": -1.52, "RPA": -1.2, "r²SCAN+rVV10": -1.44, "rev-vdW-DF2": -1.08, "RPBE-D3": -0.71, "HSE06-D3": -1.3, "ωB97M-V": -1.06}, {"member": "RuCp2", "note": "0.8 per nm²; H partly bonded to the surface's Zr at 2.58 Å; in r²SCAN+rVV10 its class is unchecked against measurements; in RPA+rSE its class is unchecked against measurements", "RPA+rSE": -0.82, "RPA": -0.64, "r²SCAN+rVV10": -0.86, "rev-vdW-DF2": -0.69, "RPBE-D3": -0.87, "HSE06-D3": -1.05, "ωB97M-V": -0.93}], "agreement": {"margin": 0.05, "all methods": {"on_each_member's_sign": {"agree": 2, "disagree": 0}, "on_each_pair's_order": {"agree": 0, "disagree": 1}}, "RPA against RPA+rSE": {"on_each_member's_sign": {"agree": 2, "disagree": 0}, "on_each_pair's_order": {"agree": 1, "disagree": 0}, "mean_difference": 0.25, "mean_absolute_difference_as_percent_of_the_mean_size": 21.4, "mean_absolute_difference_in_changes_between_members_as_percent_of_their_mean_size": 20.0}, "r²SCAN+rVV10 against RPA+rSE": {"on_each_member's_sign": {"agree": 2, "disagree": 0}, "on_each_pair's_order": {"agree": 1, "disagree": 0}, "mean_difference": 0.02, "mean_absolute_difference_as_percent_of_the_mean_size": 5.1, "mean_absolute_difference_in_changes_between_members_as_percent_of_their_mean_size": 17.1}, "rev-vdW-DF2 against RPA+rSE": {"on_each_member's_sign": {"agree": 2, "disagree": 0}, "on_each_pair's_order": {"agree": 1, "disagree": 0}, "mean_difference": 0.285, "mean_absolute_difference_as_percent_of_the_mean_size": 24.4, "mean_absolute_difference_in_changes_between_members_as_percent_of_their_mean_size": 44.3}, "RPBE-D3 against RPA+rSE": {"on_each_member's_sign": {"agree": 2, "disagree": 0}, "on_each_pair's_order": {"agree": 0, "disagree": 1}, "mean_difference": 0.38, "mean_absolute_difference_as_percent_of_the_mean_size": 36.8, "mean_absolute_difference_in_changes_between_members_as_percent_of_their_mean_size": 122.9}, "HSE06-D3 against RPA+rSE": {"on_each_member's_sign": {"agree": 2, "disagree": 0}, "on_each_pair's_order": {"agree": 1, "disagree": 0}, "mean_difference": -0.005, "mean_absolute_difference_as_percent_of_the_mean_size": 19.2, "mean_absolute_difference_in_changes_between_members_as_percent_of_their_mean_size": 64.3}, "ωB97M-V against RPA+rSE": {"on_each_member's_sign": {"agree": 2, "disagree": 0}, "on_each_pair's_order": {"agree": 1, "disagree": 0}, "mean_difference": 0.175, "mean_absolute_difference_as_percent_of_the_mean_size": 24.4, "mean_absolute_difference_in_changes_between_members_as_percent_of_their_mean_size": 81.4}}}]}